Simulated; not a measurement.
{"series": "The Σ29 (423)[11-2] symmetric tilt boundary in diamond crystals", "what_changes": "the crystal", "about": "These values are gathered from the members' own records, and the series may have further members that aren't given here. A pair of members is compared in the methods that have both. The methods disagree on it if two put it in opposite orders, each by more than any stated margin, and it's otherwise too close to tell if one is within that margin. Signs are counted likewise. A percentage is null where the mean size is within the margin. Agreement between methods doesn't show that they're right.", "quantities": [{"quantity": "the boundary's energy, in J/m²", "methods_and_checks": [{"for": ["C"], "about": "DFT at 0 K in the DFT code, on the lowest form that a search with potentials found, but for any that was set aside. r²SCAN relaxed it, and HSE06 and PBEsol are single points, scaled to their own bulk volumes. The parted faces keep the boundary's repeat, or a small multiple of it, with no larger reconstruction, and may keep part of the boundary. A larger repeat or a further search may find a weaker cut. Our energies of semiconductors' boundaries have no lab check, as we found no usable measurement in Si or Ge."}, {"for": ["Ge", "Si"], "about": "DFT at 0 K in the DFT code, on the lowest form that a search with potentials found, but for any that was set aside. r²SCAN relaxed it, and HSE06 and PBEsol are single points, scaled to their own bulk volumes. The parted faces keep the boundary's repeat, with no larger reconstruction, and may keep part of the boundary. A larger repeat or a further search may find a weaker cut. Our energies of semiconductors' boundaries have no lab check, as we found no usable measurement in Si or Ge."}], "members": [{"member": "C", "r²SCAN": 4.164, "HSE06": 4.22, "PBEsol": 3.997}, {"member": "Ge", "note": "Few or none of the search's random starts led straight to this form, so a lower one may well exist. With all its atoms free, the cleaved cell's thin grains or its second boundary changed, and r²SCAN's work of separation was 1.75 J/m². So the half of it around that boundary was held, which can leave the work a few per cent high. The grains are distorted even in their middles (an atom's neighbours lie up to 0.17 Å from their places), so the two boundaries interact. ", "r²SCAN": 0.682, "HSE06": 0.692, "PBEsol": 0.574}, {"member": "Si", "r²SCAN": 0.788, "HSE06": 0.775, "PBEsol": 0.687}], "agreement": {"margin": 0.02, "all methods": {"on_each_member's_sign": {"agree": 3, "disagree": 0}, "on_each_pair's_order": {"agree": 3, "disagree": 0}}, "HSE06 against r²SCAN": {"on_each_member's_sign": {"agree": 3, "disagree": 0}, "on_each_pair's_order": {"agree": 3, "disagree": 0}, "mean_difference": 0.0177, "mean_absolute_difference_as_percent_of_the_mean_size": 1.4, "mean_absolute_difference_in_changes_between_members_as_percent_of_their_mean_size": 2.0}, "PBEsol against r²SCAN": {"on_each_member's_sign": {"agree": 3, "disagree": 0}, "on_each_pair's_order": {"agree": 3, "disagree": 0}, "mean_difference": -0.125, "mean_absolute_difference_as_percent_of_the_mean_size": 6.7, "mean_absolute_difference_in_changes_between_members_as_percent_of_their_mean_size": 1.9}}}, {"quantity": "the work of separation, in J/m²", "methods_and_checks": [{"for": ["C"], "about": "DFT at 0 K in the DFT code, on the lowest form that a search with potentials found, but for any that was set aside. r²SCAN relaxed it, and HSE06 and PBEsol are single points, scaled to their own bulk volumes. The parted faces keep the boundary's repeat, or a small multiple of it, with no larger reconstruction, and may keep part of the boundary. A larger repeat or a further search may find a weaker cut. Our energies of semiconductors' boundaries have no lab check, as we found no usable measurement in Si or Ge."}, {"for": ["Ge", "Si"], "about": "DFT at 0 K in the DFT code, on the lowest form that a search with potentials found, but for any that was set aside. r²SCAN relaxed it, and HSE06 and PBEsol are single points, scaled to their own bulk volumes. The parted faces keep the boundary's repeat, with no larger reconstruction, and may keep part of the boundary. A larger repeat or a further search may find a weaker cut. Our energies of semiconductors' boundaries have no lab check, as we found no usable measurement in Si or Ge."}], "members": [{"member": "C", "r²SCAN": 7.14, "HSE06": 7.78, "PBEsol": 7.7}, {"member": "Ge", "note": "Few or none of the search's random starts led straight to this form, so a lower one may well exist. With all its atoms free, the cleaved cell's thin grains or its second boundary changed, and r²SCAN's work of separation was 1.75 J/m². So the half of it around that boundary was held, which can leave the work a few per cent high. The grains are distorted even in their middles (an atom's neighbours lie up to 0.17 Å from their places), so the two boundaries interact. ", "r²SCAN": 1.76, "HSE06": 1.74, "PBEsol": 1.62}, {"member": "Si", "r²SCAN": 2.48, "HSE06": 2.53, "PBEsol": 2.4}], "agreement": {"margin": 0.04, "all methods": {"on_each_member's_sign": {"agree": 3, "disagree": 0}, "on_each_pair's_order": {"agree": 3, "disagree": 0}}, "HSE06 against r²SCAN": {"on_each_member's_sign": {"agree": 3, "disagree": 0}, "on_each_pair's_order": {"agree": 3, "disagree": 0}, "mean_difference": 0.223, "mean_absolute_difference_as_percent_of_the_mean_size": 6.2, "mean_absolute_difference_in_changes_between_members_as_percent_of_their_mean_size": 12.3}, "PBEsol against r²SCAN": {"on_each_member's_sign": {"agree": 3, "disagree": 0}, "on_each_pair's_order": {"agree": 3, "disagree": 0}, "mean_difference": 0.113, "mean_absolute_difference_as_percent_of_the_mean_size": 6.9, "mean_absolute_difference_in_changes_between_members_as_percent_of_their_mean_size": 13.0}}}, {"quantity": "the excess volume, in Å³/Å²", "methods_and_checks": [{"for": ["C"], "about": "DFT at 0 K in the DFT code, on the lowest form that a search with potentials found, but for any that was set aside. r²SCAN relaxed it, and HSE06 and PBEsol are single points, scaled to their own bulk volumes. The parted faces keep the boundary's repeat, or a small multiple of it, with no larger reconstruction, and may keep part of the boundary. A larger repeat or a further search may find a weaker cut. Our energies of semiconductors' boundaries have no lab check, as we found no usable measurement in Si or Ge."}, {"for": ["Ge", "Si"], "about": "DFT at 0 K in the DFT code, on the lowest form that a search with potentials found, but for any that was set aside. r²SCAN relaxed it, and HSE06 and PBEsol are single points, scaled to their own bulk volumes. The parted faces keep the boundary's repeat, with no larger reconstruction, and may keep part of the boundary. A larger repeat or a further search may find a weaker cut. Our energies of semiconductors' boundaries have no lab check, as we found no usable measurement in Si or Ge."}], "members": [{"member": "C", "r²SCAN": 0.14}, {"member": "Ge", "note": "Few or none of the search's random starts led straight to this form, so a lower one may well exist. With all its atoms free, the cleaved cell's thin grains or its second boundary changed, and r²SCAN's work of separation was 1.75 J/m². So the half of it around that boundary was held, which can leave the work a few per cent high. The grains are distorted even in their middles (an atom's neighbours lie up to 0.17 Å from their places), so the two boundaries interact. ", "r²SCAN": 0.12}, {"member": "Si", "r²SCAN": 0.16}]}]}